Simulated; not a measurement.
{"film": "amorphous InGaZnO₄ of low density (5.53 g/cm³)", "defect": "an oxygen vacancy", "series": "Oxygen vacancies in amorphous InGaZnO₄ of low density (5.53 g/cm³), from site to site", "method": "Plane-wave PAW DFT in our DFT code, at the one k-point (¼, ¼, ¼) and at the film's own fixed lattice. r²SCAN found the structures, with the middle of a smooth cutoff at 330 eV in the searches and then at 540 eV. HSE06, DD-PBE0 and HISS are single points at those structures, at 510 eV. DD-PBE0 has 1/ε∞ = 0.292 of exact exchange, by the film's calculated ε∞, and HISS is a double range-separated hybrid. An even number of electrons was relaxed without spin, and then tested for a lower magnetic state in r²SCAN, but in the hybrids only at saddles with a narrow gap. \"HSE06, relaxed\" is no single point, but has each structure converged again in HSE06. At each charge DFT relaxed starting structures about the site, and for a full shell that stayed there a learned potential proposed more. The lowest form at the site was taken, which needn't be the lowest in the cell. Where hops were searched, it then settled, step by step, into any lower minimum that it reaches with its electrons kept, either over less than 0.2 eV or, if that minimum is no hop away, by a way no higher than its lowest hop. Values are for the settled form unless they say otherwise. A vacancy lies at that O site of the perfect film which is left over when all O are matched to those by the least movement, so it can move while trapped electrons stay on some of the same metals. An ionised one often settles at another site, and its main level then includes that move. Annealing, which wasn't done, would let an ionised one find lower sites and the glass close up further about it, and so raise its levels. A hop moves an O or H by over 1.5 Å to another site, or changes what an H is bonded to. It keeps any trapped electrons at every minimum and saddle on its way, and in r²SCAN has a barrier back of at least 0.15 eV. Its barrier is r²SCAN's highest saddle over the start, with no zero-point energy or correction for images. Where it has several, those within 0.1 eV of that one were tested too, and some lower ones, as where its prefactor is large. Its rate adds the waiting time over any of them that lengthens the wait by a quarter or more in some method. An untested one may still be the slowest. A rate is along that one way, and counts no time in any minimum but the start. A hop's end may fall further. A single hop may be undone, so these aren't the activation energies of diffusion. Climbing-image nudged elastic bands (NEBs) ran towards the likeliest neighbouring minima. A saddle was sought at each hump, and any that converged was relaxed down both sides, until saddles, or NEBs with no hump, joined the two ends, or a few rounds had run. The lowest hops found are given, with each sort of end in turn. Rates are from harmonic transition-state theory with quantum modes and no thermal expansion, times Skodje and Truhlar's tunnelling factor for a parabolic barrier. A prefactor is one saddle's rate divided by exp(−barrier/kT), so it includes the zero-point energy, which the barrier leaves out. Every method's rate has r²SCAN's prefactor, in which any other mode within 15 cm⁻¹ of zero counts as 15. The modes are the whole cell's, at the lower cutoff. Structures and charges are r²SCAN's. In, Ga and Zn count as bonded to O within 2.65, 2.35 and 2.5 Å, and to H within 2.45, 2.2 and 2.25. A bond to O is broken or made if it passes that by 0.15 Å on both sides. Coordinates are in Å from the O, the vacant site, the H or the middle of two H.", "film's_making": "The film is modelled by 8 cubic, periodic and stoichiometric cells of 168 atoms, with no surface and no hydrogen of their own. A learned potential cooled each from a melt, at 10 K/ps from 1,900 to 700 K, in a swollen box that it then released, which left it less dense, with wider voids. r²SCAN relaxed the cells to zero pressure, though a cube keeps a shear stress of about 1 GPa, and aged them: it put a vacancy (neutral, and +2) or a proton at each O, or a hydride beside each metal atom, relaxed, undid that and relaxed again, and kept any form that was over 0.04 eV lower with no O–O or metal–metal bond. A wider search can still find lower ones. A sputtered or ALD film isn't made so, and its structure may differ.", "known_errors": "At 34 sites r²SCAN's search was repeated with twice the effort and another seed. Of their 50 lowest barriers, 37 stayed within 0.05 eV. The rest moved by a median of 24%, and three several-fold, mostly as the defect began in another form. At the full cutoff and with opposite finite differences, 12 hops' r²SCAN prefactors moved by 0.08 of a decade (root mean square; 20%), but the harmonic approximation itself wasn't tested. Converged again in cells eight times as large, in r²SCAN at the lower cutoff, 61 barriers moved by 0.10 eV (root mean square; 12% of their mean), and most where the defect rearranges the film widely. Nine more had saddles whose filled level lay over r²SCAN's conduction edge or within 0.3 eV of it, and at least four of those ionised. Even with their electrons kept at the defect, the nine fell by 25% on average (17% in HSE06 at those structures), and two by over 75%. At the same structures, 31 r²SCAN barriers differed in VASP by 0.05 eV (root mean square; 6%). Against the RPA at the same structures, 36 barriers of defects with H were on average 12% lower in r²SCAN, and 7 to 8% in HSE06 and DD-PBE0, while HISS's scattered by 12%. For 24 of bare vacancies, the root mean square difference was 5% in HSE06 and DD-PBE0, 10% in r²SCAN and 14% in HISS. ", "lab_check": "We found no measured barrier or rate that is known to be this defect's, so these values are unchecked. Models of films' anneals and transistors' drift that were built on like calculations have missed their tests against measurements.", "cell": {"atoms": "In24 Ga24 Zn24 O96", "side_Å": 13.09, "film's_density_g/cm³": 5.53}, "site": "cell 5, site 101 (In2Ga), an O that was chosen at random, apart from its cell's others, but its defect then led to a lower form of the cell, in which it needn't be a typical one", "charges": [{"charge": "+2", "start": {"vacant_O_site_in_the_perfect_film": {"its_metals_(and_how_many_O_each_has)": "Ga at 1.86 Å (4 O), In at 2.04 Å (6 O), In at 2.12 Å (5 O)", "Bader_charge_e": -1.3, "electron's_potential_energy_over_the_mean_at_O_eV": 0.35}}, "search": "12 relaxations at neighbouring places, 19 NEBs and 22 saddles", "hops": [{"hop": "the vacancy moves", "saddles_on_the_way": 2, "at_the_highest": "a rearrangement on the way", "film's_change": {"furthest_move": "O by 2.11 Å", "move_over_0.5_Å": "5 O and 2 Ga", "bonds_broken": "2 In–O, 2 Ga–O and 2 Zn–O", "bonds_made": "3 In–O, 2 Ga–O and 1 Zn–O"}, "saddle": {"its_unstable_mode_moves_most": "O", "moving_O's_metals": "Ga at 1.79 Å (4 O), In at 2.18 Å (6 O)", "atoms_within_3.5_Å_of_the_moving_O_xyz": "O 0.00 0.00 0.00; Ga 0.95 1.52 -0.03; In -0.81 -1.05 1.73; Ga 0.45 -2.10 -1.29; O -0.98 -2.36 -0.19; O 2.60 0.75 0.37; Zn -1.67 1.49 -1.67; O 0.69 -0.98 -2.71; O -1.74 2.49 0.11; Zn -2.61 -1.37 -0.87; In 2.67 -1.14 1.12; O -2.76 -0.42 1.43; O 1.14 2.37 -1.87; O 0.84 3.02 0.96; O 2.05 -2.54 -0.27; O 1.14 -2.11 2.26; Ga 0.97 0.80 -3.12; O -3.15 0.39 -1.28; Zn -2.87 1.44 1.37", "imaginary_wavenumber_cm⁻¹": 58}, "end": {"metals_about_the_emptied_site": "Ga2Zn"}, "end_over_the_start_eV": {"r²SCAN": 0.99, "HSE06": 1.17, "DD-PBE0": 1.22, "HISS": 1.41}, "barrier_eV": {"r²SCAN": 1.15, "HSE06": 1.34, "DD-PBE0": 1.41, "HISS": 1.63, "HSE06, relaxed": 1.33}, "barrier's_range_across_methods": {"eV": 0.48, "percent_of_their_mean": 35}, "zero-point_change_eV": -0.09, "other_saddles_that_slow_it": [{"over_r²SCAN's_highest_eV": {"r²SCAN": -0.04, "HSE06": -0.07, "DD-PBE0": -0.08, "HISS": -0.14}, "imaginary_wavenumber_cm⁻¹": 126, "zero-point_change_eV": -0.06, "prefactor_THz": {"100 °C": 130.0, "250 °C": 120.0, "400 °C": 110.0}}], "rates": {"100 °C": {"prefactor_THz": 310.0, "log10_of_the_rate_per_second": {"r²SCAN": -1.2, "HSE06": -3.8, "DD-PBE0": -4.7, "HISS": -7.6, "HSE06, relaxed": -3.6}, "range_in_decades": 6.3}, "250 °C": {"prefactor_THz": 230.0, "log10_of_the_rate_per_second": {"r²SCAN": 3.0, "HSE06": 1.3, "DD-PBE0": 0.6, "HISS": -1.4, "HSE06, relaxed": 1.4}, "range_in_decades": 4.4}, "400 °C": {"prefactor_THz": 200.0, "log10_of_the_rate_per_second": {"r²SCAN": 5.4, "HSE06": 4.1, "DD-PBE0": 3.5, "HISS": 2.0, "HSE06, relaxed": 4.2}, "range_in_decades": 3.4}}, "notes": ["At the end, relaxing in HSE06 led to another structure, with a move of 1.6 Å, so that has no value.", "Its rates count the other saddle given too, while the barrier and the prefactor beside them are those of r²SCAN's highest alone. A height over it is from single points at both saddles, as the search left them, with spin tested only at a narrow gap. Relaxed HSE06 takes HSE06's."]}, {"hop": "the vacancy moves", "saddles_on_the_way": 2, "at_the_highest": "a rearrangement on the way", "film's_change": {"furthest_move": "O by 2.20 Å", "move_over_0.5_Å": "9 O, 4 Zn, 3 Ga and 1 In", "bonds_broken": "2 In–O, 3 Ga–O and 4 Zn–O", "bonds_made": "3 In–O, 3 Ga–O and 5 Zn–O"}, "saddle": {"its_unstable_mode_moves_most": "O", "moving_O's_metals": "Ga at 1.76 Å (4 O), In at 2.08 Å (6 O), In at 2.23 Å (6 O)", "atoms_within_3.5_Å_of_the_moving_O_xyz": "O 0.00 0.00 0.00; Ga -0.85 -1.37 -0.70; In 0.60 1.40 1.42; In 1.99 -0.97 0.27; O 0.54 -2.53 0.07; O -1.50 1.92 1.38; O 0.49 2.74 -0.34; O 2.56 1.02 0.55; O -0.27 -0.31 -2.84; O 1.38 -0.38 2.49; Ga -2.59 0.40 1.25; O -2.82 -0.68 -0.30; Ga -1.31 3.01 -0.16; O 2.69 -0.86 -1.89; O -2.24 2.18 -1.52; Ga -1.45 1.07 -2.98; O -1.46 -2.57 -1.87", "imaginary_wavenumber_cm⁻¹": 72}, "end": {"metals_about_the_emptied_site": "In2Ga"}, "end_over_the_start_eV": {"r²SCAN": 0.32, "HSE06": 0.54, "DD-PBE0": 0.63, "HISS": 0.9, "HSE06, relaxed": 0.53}, "barrier_eV": {"r²SCAN": 1.23, "HSE06": 1.46, "DD-PBE0": 1.56, "HISS": 1.85, "HSE06, relaxed": 1.46}, "barrier's_range_across_methods": {"eV": 0.62, "percent_of_their_mean": 41}, "zero-point_change_eV": -0.12, "other_saddles_that_slow_it": [{"over_r²SCAN's_highest_eV": {"r²SCAN": -0.19, "HSE06": -0.12, "DD-PBE0": -0.09, "HISS": -0.01}, "imaginary_wavenumber_cm⁻¹": 122, "zero-point_change_eV": -0.15, "prefactor_THz": {"100 °C": 730.0, "250 °C": 390.0, "400 °C": 290.0}}], "rates": {"100 °C": {"prefactor_THz": 1400.0, "log10_of_the_rate_per_second": {"r²SCAN": -1.5, "HSE06": -4.6, "DD-PBE0": -6.0, "HISS": -10.2, "HSE06, relaxed": -4.6}, "range_in_decades": 8.7}, "250 °C": {"prefactor_THz": 880.0, "log10_of_the_rate_per_second": {"r²SCAN": 3.1, "HSE06": 0.8, "DD-PBE0": -0.2, "HISS": -3.3, "HSE06, relaxed": 0.8}, "range_in_decades": 6.4}, "400 °C": {"prefactor_THz": 730.0, "log10_of_the_rate_per_second": {"r²SCAN": 5.6, "HSE06": 3.8, "DD-PBE0": 3.0, "HISS": 0.5, "HSE06, relaxed": 3.8}, "range_in_decades": 5.1}}, "notes": ["Its rates count the other saddle given too, while the barrier and the prefactor beside them are those of r²SCAN's highest alone. A height over it is from single points at both saddles, as the search left them, with spin tested only at a narrow gap. Relaxed HSE06 takes HSE06's."]}, {"hop": "the vacancy moves", "saddles_on_the_way": 1, "film's_change": {"furthest_move": "O by 1.67 Å", "move_over_0.5_Å": "4 O", "bonds_broken": "1 In–O, 1 Ga–O and 1 Zn–O", "bonds_made": "2 In–O and 1 Ga–O"}, "saddle": {"its_unstable_mode_moves_most": "O", "moving_O's_metals": "Ga at 1.88 Å (5 O), Zn at 1.92 Å (4 O), Zn at 2.02 Å (5 O), In at 2.65 Å (6 O)", "atoms_within_3.5_Å_of_the_moving_O_xyz": "O 0.00 0.00 0.00; Ga 1.82 0.31 0.35; Zn -0.81 -1.47 -0.94; Zn -0.74 1.42 1.23; O 1.17 1.14 1.92; In -0.26 -1.43 2.21; O -2.03 -0.10 1.95; O 2.23 1.34 -1.15; O -0.51 -2.76 0.60; O 2.56 -1.35 -0.36; O -2.68 -0.91 -0.91; Ga 0.87 1.47 -2.54; O 0.50 -2.35 -2.06; O -1.25 3.02 0.39; Ga -3.27 -0.86 0.84", "imaginary_wavenumber_cm⁻¹": 154}, "end": {"metals_about_the_emptied_site": "InGaZn2"}, "end_over_the_start_eV": {"r²SCAN": 0.81, "HSE06": 0.79, "DD-PBE0": 0.79, "HISS": 0.77, "HSE06, relaxed": 0.79}, "barrier_eV": {"r²SCAN": 1.3, "HSE06": 1.34, "DD-PBE0": 1.35, "HISS": 1.38, "HSE06, relaxed": 1.34}, "barrier's_range_across_methods": {"eV": 0.08, "percent_of_their_mean": 6}, "zero-point_change_eV": 0.0, "rates": {"100 °C": {"prefactor_THz": 10.0, "log10_of_the_rate_per_second": {"r²SCAN": -4.6, "HSE06": -5.1, "DD-PBE0": -5.2, "HISS": -5.7, "HSE06, relaxed": -5.1}, "range_in_decades": 1.1}, "250 °C": {"prefactor_THz": 11.0, "log10_of_the_rate_per_second": {"r²SCAN": 0.5, "HSE06": 0.1, "DD-PBE0": 0.1, "HISS": -0.3, "HSE06, relaxed": 0.1}, "range_in_decades": 0.8}, "400 °C": {"prefactor_THz": 12.0, "log10_of_the_rate_per_second": {"r²SCAN": 3.3, "HSE06": 3.0, "DD-PBE0": 3.0, "HISS": 2.7, "HSE06, relaxed": 3.0}, "range_in_decades": 0.6}}}]}, {"charge": "0", "start": {"vacant_O_site_in_the_perfect_film": {"its_metals_(and_how_many_O_each_has)": "Ga at 1.86 Å (4 O), In at 2.04 Å (6 O), In at 2.12 Å (5 O)", "Bader_charge_e": -1.3, "electron's_potential_energy_over_the_mean_at_O_eV": 0.35}, "trapped_electrons": {"of_the_highest_filled_level": "In with 5 O has 18% (and gains 0.64 e), Ga with 3 O has 17% (and gains 0.55 e)", "closest_of_those_metals": "In–Ga at 2.69 Å, against 3.69 in the perfect film"}}, "search": "13 relaxations at neighbouring places, 14 NEBs and 18 saddles", "ionising": "It can give electrons to the conduction band. In r²SCAN the lowest such way found has its top 0.56 eV over the start. That is only an upper bound, and has no rate, since the band lies well over its true edge at this k-point. That way is lower than any hop that was found at this charge, so in r²SCAN it would probably ionise first.", "hops": [{"hop": "the vacancy moves", "saddles_on_the_way": 1, "film's_change": {"furthest_move": "O by 2.33 Å", "move_over_0.5_Å": "9 O, 3 Ga, 3 In and 1 Zn", "bonds_broken": "4 In–O, 1 Ga–O and 2 Zn–O", "bonds_made": "3 In–O, 1 Ga–O and 3 Zn–O"}, "saddle": {"its_unstable_mode_moves_most": "O", "moving_O's_metals": "Ga at 1.83 Å (4 O), In at 1.99 Å (4 O), In at 2.46 Å (6 O)", "atoms_within_3.5_Å_of_the_moving_O_xyz": "O 0.00 0.00 0.00; Ga -0.86 -0.54 -1.52; In 1.62 -0.24 1.13; In -1.79 0.37 1.64; Ga -0.26 2.50 0.41; O -2.37 -0.78 -0.51; O 1.44 1.94 0.89; O 0.02 -0.92 2.51; O -0.93 2.37 -1.27; O -0.14 -2.21 -2.02; Ga 1.63 -2.01 -1.58; O -0.57 0.39 -3.04", "imaginary_wavenumber_cm⁻¹": 253}, "end": {"trapped_electrons": {"of_the_highest_filled_level": "In with 4 O has 20% (and gains 0.63 e), Ga with 3 O has 17% (and gains 0.52 e)", "closest_of_those_metals": "In–Ga at 2.63 Å, against 3.86 in the perfect film"}, "metals_about_the_emptied_site": "InGa2Zn"}, "end_over_the_start_eV": {"r²SCAN": 0.58, "HSE06": 0.45, "DD-PBE0": 0.42, "HISS": 0.31, "HSE06, relaxed": 0.44}, "barrier_eV": {"r²SCAN": 2.93, "HSE06": 3.19, "DD-PBE0": 3.28, "HISS": 3.45, "HSE06, relaxed": 3.19}, "barrier's_range_across_methods": {"eV": 0.52, "percent_of_their_mean": 16}, "zero-point_change_eV": -0.04, "rates": {"100 °C": {"prefactor_THz": 260.0, "log10_of_the_rate_per_second": {"r²SCAN": -25.2, "HSE06": -28.6, "DD-PBE0": -29.9, "HISS": -32.2, "HSE06, relaxed": -28.7}, "range_in_decades": 7.0}, "250 °C": {"prefactor_THz": 250.0, "log10_of_the_rate_per_second": {"r²SCAN": -13.9, "HSE06": -16.3, "DD-PBE0": -17.2, "HISS": -18.8, "HSE06, relaxed": -16.3}, "range_in_decades": 5.0}, "400 °C": {"prefactor_THz": 240.0, "log10_of_the_rate_per_second": {"r²SCAN": -7.6, "HSE06": -9.5, "DD-PBE0": -10.2, "HISS": -11.4, "HSE06, relaxed": -9.5}, "range_in_decades": 3.9}}, "notes": ["At the saddle, in r²SCAN, HSE06, DD-PBE0, HISS and relaxed HSE06, two electrons are unpaired, though the structure was found without spin.", "At the saddle, the program warns of unconfirmed_state in HSE06, DD-PBE0 and HISS."]}]}], "note_on_the_runs": "A run of rough relaxations has up to four, with the time of all and the steps of the longest.", "run_times": ["rough r²SCAN relaxations of a search, in our DFT code, 15 runs (167 atoms): 56 to 656 s each on 8 vCPUs (AMD EPYC).", "rough r²SCAN bands, with their saddles and descents, in our DFT code, 136 runs (167 atoms): 125 to 2,105 s each on 8 vCPUs (AMD EPYC, Intel Xeon).", "r²SCAN saddle search and single point, in our DFT code, 5 runs (167 atoms): 254 to 729 s each on 8 vCPUs (AMD EPYC, Intel Xeon).", "single points in HSE06, DD-PBE0, HISS, with the search for lower states, in our DFT code, 7 runs (167 atoms): 38 to 284 s each on one H200.", "HSE06 saddle search and single point, in our DFT code, 4 runs (167 atoms): 27 to 69 s each on one H200.", "r²SCAN relaxation and single point, in our DFT code, 4 runs (167 atoms): 172 to 277 s each on 8 vCPUs (AMD EPYC).", "single points in HSE06, DD-PBE0, HISS, with the search for lower states, in our DFT code (167 atoms): 51 s on one H100.", "HSE06 relaxation and single point, in our DFT code, 4 runs (167 atoms): 21 to 27 s each on one H200.", "the whole cell's rough r²SCAN force constants, by finite differences, in our DFT code, 6 runs (167 atoms): 165 to 199 s each on one H200.", "the whole cell's rough r²SCAN force constants, by finite differences, in our DFT code, 2 runs (167 atoms): 186 to 222 s each on one H100.", "single points in r²SCAN, HSE06, DD-PBE0, HISS, with the search for lower states, in our DFT code, 4 runs (167 atoms): 41 to 60 s each on one H100."]}